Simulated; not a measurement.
{"formula": "InSeCl", "space_group": "P2_1/c", "property": "relaxed structure and formation energy", "method": {"name": "r²SCAN+rVV10", "program": "dft", "known_error": "On layered crystals in our tests, it missed measured formation enthalpies by 0.08 eV per atom and volumes by 1.9% on average. Its competing phases and elements may have used any of our builds. Put on one zero, their energies agreed within 0.13 meV per atom in nine of ten, but about one magnetic run in fifty ended in another state."}, "notes": ["A learned potential took the relaxation's first steps, and DFT finished it. No distortion of lower symmetry was looked for, except any that an order of spins or orbitals brings, so the crystal may be unstable against one.", "The hull is built from a list of measured and predicted phases of these elements, in the same method. Most of those were relaxed by a learned potential and then loosely by DFT, which in a few left the potential's cell as it was.", "The formation energy is relative to fcc In, trigonal Se and Cl₂ molecules.", "The gap in r²SCAN+rVV10 is typically 20 to 30% too narrow, by our tests."], "values": {"formation_energy_eV_per_atom": -1.045, "energy_above_hull_meV_per_atom": 0, "cohesive_energy_eV_per_atom": 3.26, "band_gap_eV": 2.4, "gap_is_direct": false, "least_direct_gap_eV": 2.41, "density_g_per_cm3": 4.79, "volume_Å3_per_atom": 26.47, "magnetic_order": "none", "dimensions_of_bonding": 2, "is_polar": false, "nearest_neighbours_Å": {"In–Se": 2.61, "In–Cl": 2.66}, "neighbours": {"In": "3 Se (1 at 2.61, 1 at 2.63 and 1 at 2.68 Å) and 3 Cl (1 at 2.66, 1 at 2.70 and 1 at 2.99 Å)", "Se": "3 In (1 at 2.61, 1 at 2.63 and 1 at 2.68 Å)", "Cl": "3 In (1 at 2.66, 1 at 2.70 and 1 at 2.99 Å)"}, "shortest_distances_of_other_pairs_Å": {"In–In": 3.63}, "lowest_mixture_of_other_formulas": [{"formula": "In2Se3", "space_group": "I4_1/amd", "share_of_atoms": 0.556, "formation_energy_eV_per_atom": -0.674, "structure_is_by_analogy": true}, {"formula": "InCl3", "space_group": "C2/m", "share_of_atoms": 0.444, "formation_energy_eV_per_atom": -1.461, "structure_is_by_analogy": true}], "energy_above_that_mixture_meV_per_atom": -21}, "measured": ["Measured on InSeCl (CdCl2 type, R-3m): density 4.52 g/cm³ (experimental density, not X-ray)."], "structure": {"cell": {"a": 6.665, "b": 7.504, "c": 6.892, "beta": 112.87}, "sites": [["In", "4e", 0.0278, 0.1257, 0.2342], ["Se", "4e", 0.2496, 0.1199, 0.9822], ["Cl", "4e", 0.2457, 0.6232, 1.0096]], "relaxed_in": "r²SCAN+rVV10", "before_relaxation": {"source": "a guess, made by putting other elements into another crystal's structure, and relaxing or resizing it with learned potentials", "space_group": "P2_1/c", "cell": {"a": 6.963, "b": 7.467, "c": 7.04, "beta": 113}, "sites": [["In", "4e", 0.0353, 0.129, 0.2282], ["Se", "4e", 0.2403, 0.1154, 0.9759], ["Cl", "4e", 0.2354, 0.6199, 0.9988]]}}, "notes_on_the_results": {"notes": ["Through its 3 Se and 3 Cl, In shares edges with 6 In.", "The strongest bonds, judged by their lengths, form layers, and the shortest contact between those is Se–Se at 3.71 Å.", "The relaxed crystal is itself among the listed phases, one built by analogy with a form of InSCl.", "No moments survive from a start with parallel spins.", "The band gap is indirect, from a point near k = (0.04, 0, 0.22) to the zone-boundary point k = (0.5, 0, −0.5). The least direct gap lies at Γ. Here k is in the reciprocal axes of the conventional cell."]}, "run_times": {"relaxation_and_ground_state": ["The learned potential PET-MAD, first guess at the structure, which DFT may not use (12 atoms): 12 s on 4 vCPUs (AMD EPYC).", "r²SCAN+rVV10 single point (12 atoms, 36 k-points, spin-polarised): 26 s on 4 vCPUs (Intel Xeon).", "r²SCAN+rVV10 relaxation, 2 runs (12 atoms): 11 s (36 k-points, 9 steps) and 13 s (120 k-points, 2 steps) on 16 vCPUs (Intel Xeon).", "r²SCAN+rVV10 single point with band energies, 2 runs (12 atoms, 36 k-points): 17 s (bands at 99 k-points) and 25 s (bands at 51 k-points) on 16 vCPUs (Intel Xeon).", "r²SCAN+rVV10 single point with band energies (12 atoms, 36 k-points, bands at 11 k-points): 27 s on 4 vCPUs (Intel Xeon).", "Together these used 22 vCPU-minutes."]}}